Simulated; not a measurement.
{"formula": "Ra(OH)2·H2O", "space_group": "Pmc2_1", "property": "band gap", "method": {"name": "HSE06, without phonons or spin–orbit coupling, but for the values that name the coupling", "program": "dft", "known_error": "In our tests on crystals other than halides to which it gave 4 to 6 eV, HSE06 missed 14 measured band gaps by 0.4 eV on average, nearly always too narrow, and 28 edges of absorption by as much, either way."}, "notes": ["The change that spin–orbit coupling makes to the gap is from HSE06 made self-consistent with it.", "Coordinates of k are in the reciprocal axes of the conventional cell.", "The remaining notes are on the crystal's structure and ground state.", "Nearly all the compounds of Ra from which the hull is built are copies of like elements' compounds, so a missing competing phase is likelier than usual."], "structure": {"cell": {"a": 4.039, "b": 6.372, "c": 6.823}, "sites": [["Ra", "2a", 0, 0.16, 0], ["O", "2a", 0, 0.2941, 0.405], ["O", "2b", 0.5, 0.0574, 0.7177], ["O", "2b", 0.5, 0.4867, 0.0441], ["H", "2b", 0.5, 0.1834, 0.6383], ["H", "2b", 0.5, 0.4925, 0.1857], ["H", "4c", 0.1966, 0.3695, 0.4612]], "relaxed_in": "r²SCAN+rVV10", "starting_structure": "a guess, made by putting other elements into another crystal's structure, with its cell estimated from like compounds, by learned potentials and a fit to DFT's volumes"}, "values": {"band_gap_eV": 5.5, "gap_type": "indirect", "valence_top_at": "zone-boundary point k = (0.5, 0.5, 0)", "conduction_bottom_at": "Γ", "least_direct_gap_eV": 5.76, "least_direct_gap_at": "Γ", "band_gap_with_spin_orbit_eV": 5.33, "least_direct_gap_with_spin_orbit_eV": 5.59}, "ground_state": {"method": "r²SCAN+rVV10", "program": "dft", "energy_above_hull_meV_per_atom": 0, "band_gap_eV": 4.33, "band_gap_with_spin_orbit_eV": 4.19, "magnetic_order": "none"}, "run_times": {"this_property": ["HSE06 single point with band energies, 2 runs (16 atoms): 19 s (36 k-points, bands at 2 k-points) and 28 s (45 k-points, bands at 5 k-points) on 16 vCPUs (Intel Xeon).", "HSE06+SOC single point with band energies (16 atoms, 36 k-points, bands at 2 k-points): 4.8 min on 32 vCPUs (Intel Xeon).", "Together these used 2.8 vCPU-hours."]}}